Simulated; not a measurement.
{"material": "R-3m Bi₂Te₂S(0001) on Pmn2₁ Cu₂HgSiS₄(010)", "family": "junctions of semiconductors and insulators", "design": {"substrate": "Cu2HgSiS4", "film": "Bi2Te2S", "fit": 1}, "method": "One abrupt interface between two stoichiometric slabs in vacuum, at 0 K, with the film strained to the substrate. Indices are on the axes of each space group's standard setting. Each crystal was relaxed beforehand in r²SCAN+rVV10 in VASP. The learned potential PET-MAD ranked its faces and endings, and with D3 chose the arrangement, and but for magnetic metals and some other magnets set the film's thinning and inner displacements and each slab's far face, which DFT holds as they are. r²SCAN+rVV10 in our DFT code (PAW, 480 eV, dipole correction) relaxed up to 6 Å on each side of the interface, and the same atoms of each slab alone, for up to three pairs of endings. The values are those of the pair with the highest work of separation less the cost of its two cuts, which is the potential's less what the bare slabs gain in DFT. Band edges are those of the unstrained bulk crystals in HSE06, plus any spin–orbit shift, lined up by the atoms' potentials in each slab's middle, and followed to the interface along any field there. The spin–orbit shifts of Bi₂Te₂S are HSE06's own, on that build. They're how far the whole zone's edges move, against the mean potential, when the coupling is turned on. The spin–orbit shifts of Cu₂HgSiS₄ are from r²SCAN in VASP.", "check_against_measurements": {"summary": "The valence offsets were compared with published measurements on 103 pairs, whatever face was measured, and the conduction offsets on 40, many of them derived from measured gaps. They were 0.91 and 0.93 eV off (root mean square). Half of the valence offsets were within 0.38 eV, but 19 missed by over 1 eV, and the worst by 3.9 eV. Sorted afterwards, those with a face that is said to be made neutral by a partly filled plane, or with a warning of a field, did no better than predicting no change, and those with a gap of over 6 eV were about 1.2 eV off. The work and the dipole are unchecked. About a fifth of the library was added after this comparison: most of its magnets, ordered alloys and semimetals, every crystal of over 24 atoms, and those with Pr, Nd or a noble gas.", "properties": {"valence offset": {"bar": "missed, with a mean error in a change of 0.92 eV, against a bar of 0.35 and 1.76 for predicting no change", "least_change_taken_as_resolved": "0.95 eV"}, "conduction offset": {"bar": "missed, with a mean error in a change of 0.70 eV, against a bar of 0.35 and 1.42 for predicting no change", "least_change_taken_as_resolved": "0.95 eV"}}}, "known_limit": "Our DFT code often warns that a k-mesh, which is shifted off Γ, lacks the crystal's symmetry. For 107 bulk crystals with that warning, the HSE06 gaps were within 0.1 eV of VASP's. Its effect on the slabs is untested.", "warnings": ["Nothing tests how far the two crystals would react in time, or whether this interface could be grown. Other faces, endings or oxygen contents can give very different values."], "caution": "Some of these results are doubtful; see the notes after them.", "substrate": {"formula": "Cu2HgSiS4", "space_group": "Pmn2_1", "lattice_lengths_A": [7.58, 6.42, 6.249], "face": "(010)", "cells_in_the_ending": 1, "outer_planes_before_relaxing": "Cu₂S₂, SiS at 0.9 Å, HgS at 1.2 Å", "on_the_relaxed_bare_face": "each element's outermost atom lies at a depth of 0.0 Å for S, 0.8 Å for Cu, 1.0 Å for Si and 1.2 Å for Hg", "hse06_gap_eV": 1.64, "r2scan_rvv10_gap_without_spin_orbit_coupling_eV": 0.74, "spin_orbit_coupling_included": true, "bare_ionisation_energy_eV": 5.91, "bare_electron_affinity_eV": 4.27}, "film": {"formula": "Bi2Te2S", "space_group": "R-3m", "lattice_lengths_A": [4.259, 4.259, 30.581], "face": "(0001)", "cells_in_the_ending": 1, "outer_planes_before_relaxing": "Te, Bi at 1.8 Å", "on_the_relaxed_bare_face": "each element's outermost atom lies at a depth of 0.0 Å for Te, 1.8 Å for Bi and 3.5 Å for S", "note": "The lattice lengths are the unstrained crystal's, and the bare levels the strained film's.", "hse06_gap_eV": 0.14, "r2scan_rvv10_gap_without_spin_orbit_coupling_eV": 0.61, "spin_orbit_coupling_included": true, "bare_ionisation_energy_eV": 5.34, "bare_electron_affinity_eV": 5.2}, "fit": "6 cells of Bi₂Te₂S(0001) on 2 of Cu₂HgSiS₄(010), with [10-10] along [100], in 94.7 Å² and 218 atoms; the film is strained by +2.8% and −2.2% in the plane and −0.6% along its normal", "values": {"valence_offset_eV": 0.5, "conduction_offset_eV": -1.0, "work_of_separation_J_per_m2": 0.27, "shortest_distance_across_A": 3.49, "interface_dipole_eV": -0.07, "alignment": "straddling (type I), with the lower conduction edge in Bi₂Te₂S and the higher valence edge in Bi₂Te₂S"}, "standard_errors": {}, "definitions": {"valence_offset_eV": "The film's valence edge less the substrate's.", "conduction_offset_eV": "The film's conduction edge less the substrate's.", "work_of_separation_J_per_m2": "The energy to part the interface into two relaxed slabs, with the film still strained.", "shortest_distance_across_A": "The shortest distance between an atom of the substrate and one of the film.", "interface_dipole_eV": "How far joining raises the film's levels against the substrate's, from where a common vacuum level puts them."}, "search": ["the learned potential PET-MAD, with D3's dispersion, relaxed 32 placings, and has a work of separation of 0.29 J/m² for this one", "Cu₂HgSiS₄ ends, before relaxing and in one cell of its face, in Cu₂S₂, SiS at 0.9 Å, HgS at 1.2 Å", "Bi₂Te₂S ends, before relaxing and in one cell of its face, in Te, Bi at 1.8 Å"], "other_endings": [], "bonding": "shortest distance across 3.49 Å (Te–S, the film's atom first); contacts within 1.17 times their covalent radii and 0.7 Å of both atoms' shortest: none", "structure": {"cell_A": [[0.0, 7.58, 0.0], [-12.498, 0.0, 0.0], [0.0, 0.0, 67.2]], "symbols": "S S Cu Cu S Si Hg S S Hg Si S Cu Cu S S S S Cu Cu S Si Hg S S Hg Si S Cu Cu S S S S Cu Cu S Si Hg S S Hg Si S Cu Cu S S S S Cu Cu S Si Hg S S Hg Si S Cu Cu S S S S Cu Cu S Si Hg S S Hg Si S Cu Cu S S S S Cu Cu S Si Hg S S Hg Si S Cu Cu S S S S Cu Cu S Si Hg S S Hg Si S Cu Cu S S S S Cu Cu S Si Hg S S Hg Si S Cu Cu S S Te Bi S Bi Te Te Bi S Bi Te Te Bi S Bi Te Te Bi S Bi Te Te Bi S Bi Te Te Bi S Bi Te Te Bi S Bi Te Te Bi S Bi Te Te Bi S Bi Te Te Bi S Bi Te Te Bi S Bi Te Te Bi S Bi Te Te Bi S Bi Te Te Bi S Bi Te Te Bi S Bi Te Te Bi S Bi Te Te Bi S Bi Te Te Bi S Bi Te", "substrate_atoms": 128, "positions_from_the_learned_potential_A": [[-0.88, 1.7, 6.68], [-0.89, 5.9, 6.67], [-2.95, 1.82, 7.45], [-2.96, 5.77, 7.44], [-4.21, 0.01, 7.31], [-0.08, 0.01, 7.68], [-6.31, 3.81, 7.86], [-3.75, 3.79, 8.08], [-0.52, 0.0, 9.81], [-3.07, 0.0, 9.77], [-3.15, 3.8, 10.13], [-1.02, 3.79, 10.29], [-6.25, 1.87, 10.99], [-6.24, 5.71, 10.99], [-3.97, 2.07, 11.1], [-3.97, 5.52, 11.1], [-0.85, 1.69, 13.13], [-0.85, 5.89, 13.13], [-3.12, 1.91, 13.22], [-3.12, 5.67, 13.22], [-4.14, 0.0, 13.95], [-0.02, 0.0, 14.15], [-6.21, 3.79, 14.34], [-3.67, 3.79, 14.4], [-0.55, 0.0, 16.23], [-3.08, 0.0, 16.3], [-3.15, 3.79, 16.49], [-1.02, 3.79, 16.68], [-6.24, 1.88, 17.41], [-6.24, 5.7, 17.41], [-3.97, 2.1, 17.51], [-3.97, 5.48, 17.51], [-0.85, 1.69, 19.55], [-0.85, 5.89, 19.55], [-3.12, 1.91, 19.64], [-3.12, 5.67, 19.64], [-4.14, 0.0, 20.37], [-0.02, 0.0, 20.57], [-6.21, 3.79, 20.76], [-3.67, 3.79, 20.82], [-0.55, 0.0, 22.65], [-3.08, 0.0, 22.72], [-3.15, 3.79, 22.91], [-1.02, 3.79, 23.1], [-6.24, 1.88, 23.83], [-6.24, 5.7, 23.83], [-3.97, 2.1, 23.93], [-3.97, 5.48, 23.93], [-0.84, 1.72, 25.97], [-0.84, 5.85, 25.97], [-3.11, 1.9, 26.05], [-3.11, 5.66, 26.05], [-4.15, 7.57, 26.75], [-0.01, 7.57, 26.94], [-6.18, 3.78, 27.27], [-3.64, 3.78, 27.22], [-0.58, 7.57, 29.02], [-3.12, 7.56, 29.12], [-3.2, 3.78, 29.33], [-1.08, 3.78, 29.7], [-6.07, 1.96, 29.68], [-6.08, 5.6, 29.68], [-3.97, 2.06, 30.32], [-3.97, 5.49, 30.32], [-7.13, 1.7, 6.68], [-7.13, 5.9, 6.67], [-9.2, 1.82, 7.45], [-9.2, 5.77, 7.44], [-10.46, 0.01, 7.31], [-6.33, 0.01, 7.68], [-0.06, 3.81, 7.86], [-10.0, 3.79, 8.08], [-6.77, 0.0, 9.81], [-9.32, 0.0, 9.77], [-9.4, 3.8, 10.13], [-7.27, 3.79, 10.29], [-12.5, 1.87, 10.99], [-12.49, 5.71, 10.99], [-10.22, 2.07, 11.1], [-10.22, 5.52, 11.1], [-7.1, 1.69, 13.13], [-7.1, 5.89, 13.13], [-9.37, 1.91, 13.22], [-9.37, 5.67, 13.22], [-10.39, 0.0, 13.95], [-6.27, 0.0, 14.15], [-12.46, 3.79, 14.34], [-9.92, 3.79, 14.4], [-6.8, 0.0, 16.23], [-9.33, 0.0, 16.3], [-9.4, 3.79, 16.49], [-7.27, 3.79, 16.68], [-12.49, 1.88, 17.41], [-12.49, 5.7, 17.41], [-10.22, 2.1, 17.51], [-10.22, 5.48, 17.51], [-7.1, 1.69, 19.55], [-7.1, 5.89, 19.55], [-9.37, 1.91, 19.64], [-9.37, 5.67, 19.64], [-10.39, 0.0, 20.37], [-6.27, 0.0, 20.57], [-12.46, 3.79, 20.76], [-9.92, 3.79, 20.82], [-6.8, 0.0, 22.65], [-9.33, 0.0, 22.72], [-9.4, 3.79, 22.91], [-7.27, 3.79, 23.1], [-12.49, 1.88, 23.83], [-12.49, 5.7, 23.83], [-10.22, 2.1, 23.93], [-10.22, 5.48, 23.93], [-7.09, 1.72, 25.96], [-7.09, 5.85, 25.96], [-9.36, 1.9, 26.05], [-9.36, 5.66, 26.05], [-10.38, 7.57, 26.78], [-6.28, 7.57, 26.93], [-12.42, 3.79, 27.27], [-9.88, 3.78, 27.23], [-6.85, 7.57, 29.0], [-9.4, 7.56, 29.19], [-9.43, 3.77, 29.34], [-7.31, 3.78, 29.71], [-12.32, 1.97, 29.68], [-12.31, 5.59, 29.68], [-10.22, 2.08, 30.36], [-10.22, 5.46, 30.37], [-2.02, 4.81, 60.53], [-2.02, 2.33, 58.76], [-12.44, 3.61, 57.02], [-2.03, 4.91, 55.3], [-2.03, 2.42, 53.54], [-12.44, 3.59, 50.39], [-12.44, 1.11, 48.62], [-2.03, 2.38, 46.9], [-12.44, 3.64, 45.17], [-12.44, 1.16, 43.41], [-2.02, 2.33, 40.26], [-12.44, 3.63, 38.49], [-12.44, 1.14, 36.79], [-2.02, 2.42, 35.03], [-12.44, 3.74, 33.28], [-6.18, 4.81, 60.53], [-6.18, 2.33, 58.76], [-4.1, 3.61, 57.02], [-6.19, 4.91, 55.3], [-6.19, 2.42, 53.54], [-4.11, 3.59, 50.39], [-4.11, 1.11, 48.62], [-6.19, 2.38, 46.9], [-4.11, 3.64, 45.17], [-4.11, 1.16, 43.41], [-6.19, 2.33, 40.26], [-4.11, 3.63, 38.49], [-4.1, 1.16, 36.8], [-6.2, 2.42, 35.05], [-4.11, 3.75, 33.34], [-4.1, 1.02, 60.53], [-4.1, 6.12, 58.76], [-2.02, 7.4, 57.02], [-4.11, 1.12, 55.3], [-4.11, 6.21, 53.54], [-2.02, 7.38, 50.39], [-2.02, 4.9, 48.62], [-4.11, 6.17, 46.9], [-2.03, 7.43, 45.17], [-2.03, 4.95, 43.41], [-4.11, 6.12, 40.26], [-2.02, 7.42, 38.49], [-2.03, 4.94, 36.77], [-4.11, 6.23, 35.01], [-2.02, 7.53, 33.23], [-10.35, 4.81, 60.53], [-10.35, 2.33, 58.76], [-8.27, 3.61, 57.02], [-10.36, 4.91, 55.3], [-10.36, 2.42, 53.54], [-8.27, 3.59, 50.39], [-8.27, 1.11, 48.62], [-10.36, 2.38, 46.9], [-8.27, 3.64, 45.17], [-8.27, 1.16, 43.41], [-10.36, 2.33, 40.26], [-8.27, 3.63, 38.49], [-8.27, 1.14, 36.79], [-10.36, 2.44, 35.04], [-8.27, 3.74, 33.29], [-8.27, 1.02, 60.53], [-8.27, 6.12, 58.76], [-6.19, 7.4, 57.02], [-8.27, 1.12, 55.3], [-8.27, 6.21, 53.54], [-6.19, 7.38, 50.39], [-6.19, 4.9, 48.62], [-8.27, 6.17, 46.9], [-6.19, 7.43, 45.17], [-6.19, 4.95, 43.41], [-8.27, 6.12, 40.26], [-6.19, 7.42, 38.49], [-6.19, 4.94, 36.77], [-8.27, 6.22, 35.02], [-6.19, 7.54, 33.22], [-12.43, 1.02, 60.53], [-12.43, 6.12, 58.76], [-10.35, 7.4, 57.02], [-12.44, 1.12, 55.3], [-12.44, 6.21, 53.54], [-10.36, 7.38, 50.39], [-10.36, 4.9, 48.62], [-12.44, 6.17, 46.9], [-10.36, 7.43, 45.17], [-10.36, 4.95, 43.41], [-12.44, 6.12, 40.26], [-10.36, 7.42, 38.49], [-10.35, 4.96, 36.78], [-12.45, 6.22, 35.02], [-10.37, 7.55, 33.3]], "relaxed_positions_A": [[-0.88, 1.7, 6.68], [-0.89, 5.9, 6.67], [-2.95, 1.82, 7.45], [-2.96, 5.77, 7.44], [-4.21, 0.01, 7.31], [-0.08, 0.01, 7.68], [-6.31, 3.81, 7.86], [-3.75, 3.79, 8.08], [-0.52, 0.0, 9.81], [-3.07, 0.0, 9.77], [-3.15, 3.8, 10.13], [-1.02, 3.79, 10.29], [-6.25, 1.87, 10.99], [-6.24, 5.71, 10.99], [-3.97, 2.07, 11.1], [-3.97, 5.52, 11.1], [-0.85, 1.69, 13.13], [-0.85, 5.89, 13.13], [-3.12, 1.91, 13.22], [-3.12, 5.67, 13.22], [-4.14, 0.0, 13.95], [-0.02, 0.0, 14.15], [-6.21, 3.79, 14.34], [-3.67, 3.79, 14.4], [-0.55, 0.0, 16.23], [-3.08, 0.0, 16.3], [-3.15, 3.79, 16.49], [-1.02, 3.79, 16.68], [-6.24, 1.88, 17.41], [-6.24, 5.7, 17.41], [-3.97, 2.1, 17.51], [-3.97, 5.48, 17.51], [-0.85, 1.69, 19.55], [-0.85, 5.89, 19.55], [-3.12, 1.91, 19.64], [-3.12, 5.67, 19.64], [-4.14, 0.0, 20.37], [-0.02, 0.0, 20.57], [-6.21, 3.79, 20.76], [-3.67, 3.79, 20.82], [-0.55, 0.0, 22.65], [-3.08, 0.0, 22.72], [-3.15, 3.79, 22.91], [-1.02, 3.79, 23.1], [-6.24, 1.88, 23.83], [-6.24, 5.7, 23.83], [-3.97, 2.1, 23.93], [-3.97, 5.48, 23.93], [-0.83, 1.71, 25.97], [-0.84, 5.86, 25.97], [-3.11, 1.9, 26.06], [-3.11, 5.67, 26.06], [-4.15, 7.57, 26.75], [-0.01, 7.57, 26.95], [-6.21, 3.78, 27.26], [-3.66, 3.78, 27.21], [-0.59, 7.57, 29.03], [-3.15, 7.56, 29.15], [-3.2, 3.78, 29.31], [-1.07, 3.78, 29.67], [-6.08, 1.95, 29.7], [-6.07, 5.61, 29.7], [-3.96, 2.07, 30.32], [-3.96, 5.48, 30.33], [-7.13, 1.7, 6.68], [-7.13, 5.9, 6.67], [-9.2, 1.82, 7.45], [-9.2, 5.77, 7.44], [-10.46, 0.01, 7.31], [-6.33, 0.01, 7.68], [-0.06, 3.81, 7.86], [-10.0, 3.79, 8.08], [-6.77, 0.0, 9.81], [-9.32, 0.0, 9.77], [-9.4, 3.8, 10.13], [-7.27, 3.79, 10.29], [-12.5, 1.87, 10.99], [-12.49, 5.71, 10.99], [-10.22, 2.07, 11.1], [-10.22, 5.52, 11.1], [-7.1, 1.69, 13.13], [-7.1, 5.89, 13.13], [-9.37, 1.91, 13.22], [-9.37, 5.67, 13.22], [-10.39, 0.0, 13.95], [-6.27, 0.0, 14.15], [-12.46, 3.79, 14.34], [-9.92, 3.79, 14.4], [-6.8, 0.0, 16.23], [-9.33, 0.0, 16.3], [-9.4, 3.79, 16.49], [-7.27, 3.79, 16.68], [-12.49, 1.88, 17.41], [-12.49, 5.7, 17.41], [-10.22, 2.1, 17.51], [-10.22, 5.48, 17.51], [-7.1, 1.69, 19.55], [-7.1, 5.89, 19.55], [-9.37, 1.91, 19.64], [-9.37, 5.67, 19.64], [-10.39, 0.0, 20.37], [-6.27, 0.0, 20.57], [-12.46, 3.79, 20.76], [-9.92, 3.79, 20.82], [-6.8, 0.0, 22.65], [-9.33, 0.0, 22.72], [-9.4, 3.79, 22.91], [-7.27, 3.79, 23.1], [-12.49, 1.88, 23.83], [-12.49, 5.7, 23.83], [-10.22, 2.1, 23.93], [-10.22, 5.48, 23.93], [-7.09, 1.71, 25.96], [-7.09, 5.86, 25.96], [-9.36, 1.9, 26.06], [-9.36, 5.67, 26.06], [-10.38, 7.57, 26.8], [-6.28, 7.57, 26.94], [-12.45, 3.78, 27.26], [-9.9, 3.78, 27.22], [-6.86, 7.57, 29.01], [-9.43, 7.56, 29.23], [-9.44, 3.78, 29.33], [-7.3, 3.78, 29.68], [-12.32, 1.96, 29.7], [-12.32, 5.59, 29.7], [-10.21, 2.1, 30.37], [-10.22, 5.45, 30.38], [-2.02, 4.82, 60.56], [-2.02, 2.34, 58.8], [-12.44, 3.63, 57.06], [-2.03, 4.92, 55.34], [-2.03, 2.44, 53.58], [-12.44, 3.6, 50.43], [-12.44, 1.12, 48.66], [-2.03, 2.39, 46.94], [-12.44, 3.65, 45.21], [-12.44, 1.17, 43.44], [-2.03, 2.34, 40.3], [-12.44, 3.65, 38.53], [-12.44, 1.14, 36.81], [-2.02, 2.43, 35.07], [-12.44, 3.74, 33.3], [-6.19, 4.82, 60.56], [-6.19, 2.34, 58.8], [-4.11, 3.63, 57.06], [-6.19, 4.92, 55.34], [-6.19, 2.44, 53.58], [-4.11, 3.6, 50.43], [-4.11, 1.12, 48.66], [-6.19, 2.39, 46.94], [-4.11, 3.65, 45.21], [-4.11, 1.17, 43.44], [-6.19, 2.34, 40.3], [-4.11, 3.65, 38.53], [-4.1, 1.16, 36.81], [-6.2, 2.43, 35.09], [-4.12, 3.75, 33.38], [-4.1, 1.03, 60.56], [-4.1, 6.13, 58.8], [-2.02, 7.42, 57.06], [-4.11, 1.13, 55.34], [-4.11, 6.23, 53.58], [-2.03, 7.39, 50.43], [-2.03, 4.91, 48.66], [-4.11, 6.18, 46.94], [-2.03, 7.44, 45.21], [-2.03, 4.96, 43.44], [-4.11, 6.13, 40.3], [-2.03, 7.44, 38.53], [-2.04, 4.94, 36.79], [-4.11, 6.24, 35.05], [-2.01, 7.54, 33.27], [-10.35, 4.82, 60.56], [-10.35, 2.34, 58.8], [-8.27, 3.63, 57.06], [-10.36, 4.92, 55.34], [-10.36, 2.44, 53.58], [-8.28, 3.6, 50.43], [-8.28, 1.12, 48.66], [-10.36, 2.39, 46.94], [-8.28, 3.65, 45.21], [-8.28, 1.17, 43.44], [-10.36, 2.34, 40.3], [-8.28, 3.65, 38.53], [-8.28, 1.14, 36.81], [-10.36, 2.45, 35.08], [-8.27, 3.74, 33.32], [-8.27, 1.03, 60.56], [-8.27, 6.13, 58.8], [-6.19, 7.42, 57.06], [-8.28, 1.13, 55.34], [-8.28, 6.23, 53.58], [-6.19, 7.39, 50.43], [-6.19, 4.91, 48.66], [-8.28, 6.18, 46.94], [-6.19, 7.44, 45.21], [-6.19, 4.96, 43.44], [-8.28, 6.13, 40.3], [-6.19, 7.44, 38.53], [-6.19, 4.94, 36.78], [-8.27, 6.23, 35.06], [-6.2, 7.54, 33.25], [-12.44, 1.03, 60.56], [-12.44, 6.13, 58.8], [-10.36, 7.42, 57.06], [-12.44, 1.13, 55.34], [-12.44, 6.23, 53.58], [-10.36, 7.39, 50.43], [-10.36, 4.91, 48.66], [-12.44, 6.18, 46.94], [-10.36, 7.44, 45.21], [-10.36, 4.96, 43.44], [-12.44, 6.13, 40.3], [-10.36, 7.44, 38.53], [-10.35, 4.97, 36.79], [-12.45, 6.23, 35.07], [-10.37, 7.55, 33.33]], "largest_force_eV_per_A": 0.022}, "notes_on_the_results": {"warnings": ["Spin–orbit coupling may close or invert Bi₂Te₂S's gap, so its edges may be out by a few tenths of an eV.", "The comparison with measurements had no search of the whole zone, and took every spin–orbit shift from r²SCAN, so it doesn't test how the edges of Bi₂Te₂S are found here."]}, "run_times": ["structure search with the learned potential PET-MAD and D3 (218 atoms): 268 s on 16 vCPUs (Intel Xeon).", "r²SCAN+rVV10 potentials and edges of a bulk crystal in our DFT code, 2 runs (5 to 16 atoms): 8 to 14 s each on 16 vCPUs (AMD EPYC).", "HSE06 band edges of a bulk crystal in our DFT code, 2 runs (5 to 16 atoms): 9 to 16 s each on 16 vCPUs (AMD EPYC).", "r²SCAN+rVV10 relaxation of a slab in our DFT code, 3 runs (90 to 218 atoms): 82 to 709 s each on 16 vCPUs (Intel Xeon).", "r²SCAN+rVV10 single point of a slab in our DFT code (218 atoms): 262 s on 60 vCPUs (Intel Xeon).", "r²SCAN+rVV10 single point of a slab in our DFT code, 2 runs (90 to 128 atoms): 135 to 242 s each on 16 vCPUs (Intel Xeon).", "HSE06 band edges of Cu₂HgSiS₄, at listed points and over the zone, in our DFT code (16 atoms): 17 s on 16 vCPUs (AMD EPYC).", "HSE06 band edges of Bi₂Te₂S, at listed points and over the zone, in our DFT code (5 atoms): 21 s on 16 vCPUs (Intel Xeon).", "HSE06 band edges of Bi₂Te₂S over the zone, without and with spin–orbit coupling, each started from r²SCAN, in our DFT code (5 atoms): 418 s on 16 vCPUs (Intel Xeon)."]}